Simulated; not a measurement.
{"material": "amorphous Al₅₂Si₂₅Y₂₃ oxide", "family": "silicate, aluminate and oxynitride glasses", "design": {"Al": 52, "Mg": 0, "Sr": 0, "La": 0, "Y": 23, "Sc": 0, "Ta": 0, "Ti": 0, "nitrogen": 0}, "nominal_atomic_percent": {"Al": 19.81, "Si": 9.52, "Y": 8.76, "O": 61.91}, "method": "One small cell of this glass, which a learned potential quenched from the melt. r²SCAN in the DFT code relaxed the atoms without spin, in a cell whose volume the potential had set, and HSE06 was run on the result. A gap lies between a cell's highest filled and lowest empty levels at Γ, so tail and defect states count. The formation energy is from the elements' crystals and O₂ and N₂ molecules, with no correction. The quench is many orders of magnitude faster than any real melt's, and the glass has no hydrogen or pores, so a deposited film may be denser or lighter. This composition may crystallise or unmix when it is really melted.", "check_against_measurements": "None of these values has been checked against measurements.", "atoms_in_the_cell": {"Al": 15, "O": 49, "Si": 8, "Y": 7}, "shows_crystalline_order": false, "formation_energy_ev_per_atom": -3.249, "r2scan_gap_ev": 4.517, "hse06_gap_ev": 5.604, "relaxation": {"converged": true, "steps": 8, "energy_change_ev": -0.098, "largest_force_left_ev_per_angstrom": 0.052}, "structure_from_the_learned_potential": {"cubic_cell_side_angstrom": 10.084, "positions_angstrom": {"Al": [[7.624, 4.526, 0.494], [6.007, 0.86, 0.281], [1.296, 4.905, 7.578], [2.478, 6.465, 0.13], [3.232, 1.767, 1.388], [9.334, 2.697, 5.741], [7.337, 1.144, 7.015], [9.166, 3.666, 8.361], [8.414, 7.224, 2.257], [2.544, 2.644, 8.621], [0.374, 2.462, 0.35], [2.257, 1.949, 6.128], [4.176, 8.2, 3.954], [9.557, 6.472, 9.554], [5.21, 3.292, 2.482]], "O": [[0.758, 3.253, 1.875], [5.705, 0.899, 6.295], [3.609, 1.964, 5.059], [2.12, 1.759, 0.046], [0.649, 1.579, 5.625], [4.975, 1.985, 1.147], [1.148, 6.021, 9.065], [9.947, 4.301, 6.688], [1.826, 6.238, 6.444], [5.796, 2.101, 3.759], [3.166, 8.374, 7.513], [6.461, 0.827, 8.673], [5.055, 4.721, 3.609], [9.412, 0.485, 2.837], [9.452, 8.088, 8.817], [4.869, 9.728, 4.285], [4.885, 5.088, 7.225], [2.559, 1.119, 7.675], [8.258, 2.629, 7.297], [8.447, 9.798, 7.053], [6.294, 4.806, 9.377], [9.148, 3.656, 4.278], [8.63, 5.345, 8.58], [7.241, 5.378, 5.03], [9.904, 0.687, 0.199], [2.445, 3.626, 6.897], [6.827, 6.724, 2.766], [8.784, 3.228, 10.078], [8.719, 5.961, 0.973], [2.974, 0.167, 1.973], [2.666, 8.002, 4.808], [0.893, 8.862, 6.561], [3.999, 6.132, 9.491], [5.063, 6.876, 4.797], [8.163, 1.34, 5.186], [6.84, 3.802, 1.896], [2.071, 5.556, 1.528], [3.287, 3.282, 2.342], [3.917, 3.519, 9.174], [9.42, 7.509, 3.675], [4.085, 7.902, 2.243], [4.772, 9.547, 0.127], [7.434, 0.809, 1.295], [0.837, 3.357, 8.815], [6.797, 7.916, 7.944], [2.403, 8.286, 0.234], [1.76, 4.732, 4.004], [8.659, 8.569, 1.203], [8.706, 7.202, 6.414]], "Si": [[8.897, 0.049, 1.346], [3.589, 8.994, 1.194], [4.735, 4.855, 8.87], [1.911, 4.257, 2.447], [6.145, 5.921, 3.96], [8.38, 8.276, 7.583], [4.997, 1.137, 4.82], [2.165, 7.879, 6.321]], "Y": [[1.295, 9.585, 8.742], [7.991, 2.278, 3.143], [6.982, 5.791, 7.162], [3.553, 4.99, 5.332], [9.702, 5.69, 4.855], [5.08, 9.344, 7.921], [9.598, 9.665, 4.934]]}}, "structure_relaxed_by_dft": {"cubic_cell_side_angstrom": 10.084, "positions_angstrom": {"Al": [[7.643, 4.527, 0.478], [6.042, 0.854, 0.255], [1.283, 4.947, 7.576], [2.51, 6.471, 0.124], [3.283, 1.763, 1.364], [9.33, 2.726, 5.75], [7.359, 1.106, 6.973], [9.174, 3.626, 8.407], [8.381, 7.242, 2.282], [2.518, 2.652, 8.638], [0.381, 2.449, 0.385], [2.257, 1.985, 6.143], [4.088, 8.228, 3.932], [9.549, 6.469, 9.603], [5.24, 3.306, 2.472]], "O": [[0.752, 3.257, 1.899], [5.724, 0.865, 6.274], [3.647, 2.048, 5.117], [2.126, 1.759, 0.063], [0.654, 1.622, 5.626], [5.018, 2.001, 1.11], [1.147, 6.044, 9.073], [9.911, 4.334, 6.733], [1.846, 6.252, 6.414], [5.81, 2.103, 3.754], [3.17, 8.394, 7.465], [6.504, 0.769, 8.646], [5.053, 4.732, 3.595], [9.432, 0.512, 2.812], [9.431, 8.078, 8.835], [4.766, 9.77, 4.259], [4.893, 5.069, 7.216], [2.508, 1.139, 7.68], [8.261, 2.613, 7.304], [8.418, 9.708, 6.961], [6.271, 4.758, 9.376], [9.121, 3.702, 4.309], [8.602, 5.282, 8.72], [7.186, 5.451, 5.03], [9.92, 0.669, 0.183], [2.42, 3.653, 6.923], [6.773, 6.783, 2.762], [8.777, 3.167, 0.037], [8.748, 5.953, 1.042], [3.01, 0.176, 1.971], [2.55, 8.117, 4.769], [0.851, 8.844, 6.606], [4.021, 6.183, 9.448], [4.955, 6.888, 4.765], [8.187, 1.342, 5.183], [6.864, 3.822, 1.901], [2.113, 5.533, 1.504], [3.309, 3.262, 2.34], [3.853, 3.569, 9.2], [9.353, 7.551, 3.722], [4.058, 7.888, 2.22], [4.779, 9.551, 0.103], [7.45, 0.78, 1.284], [0.828, 3.358, 8.852], [6.828, 7.827, 7.918], [2.41, 8.298, 0.214], [1.777, 4.735, 3.988], [8.711, 8.556, 1.21], [8.78, 7.059, 6.492]], "Si": [[8.91, 0.039, 1.336], [3.6, 8.999, 1.175], [4.727, 4.863, 8.86], [1.931, 4.24, 2.439], [6.094, 5.973, 3.954], [8.408, 8.206, 7.555], [4.996, 1.156, 4.819], [2.145, 7.905, 6.304]], "Y": [[1.294, 9.589, 8.738], [8.014, 2.297, 3.129], [7.029, 5.682, 7.172], [3.579, 4.915, 5.328], [9.734, 5.719, 4.853], [5.131, 9.251, 7.923], [9.653, 9.704, 4.884]]}}, "run_times": ["a learned potential's quench at 7 K/ps in LAMMPS, 4 melts to a run, 4 runs (399 atoms): 3,765 to 4,836 s each on 4 vCPUs (AMD EPYC).", "a learned potential's quench of 6 small cells in LAMMPS (79 atoms): 269 s on 4 vCPUs (AMD EPYC).", "r²SCAN relaxation, 6 runs (79 to 84 atoms): 19 to 48 s each on 16 vCPUs (AMD EPYC, Intel Xeon).", "r²SCAN single point, 6 runs (79 to 84 atoms): 5 to 12 s each on 16 vCPUs (AMD EPYC).", "HSE06 single point, 6 runs (79 to 84 atoms): 11 to 21 s each on 16 vCPUs (AMD EPYC, Intel Xeon)."]}